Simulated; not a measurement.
{"formula": "Zr6Zn23B", "space_group": "Fm-3m", "property": "Bader charges", "method": {"name": "r²SCAN, with Bader's analysis of the density", "program": "our DFT code", "known_error": "In our tests on over 100 crystals, our DFT code's and VASP's mean charges of an element differed by 0.01 e in the median, and by about 0.3 e at most, in perchlorates, where our DFT code's match a calculation with all the electrons."}, "notes": ["Sites are numbered by element in the order of the structure's list, and are given only where an element's atoms differ by 0.05 e or more.", "A Bader charge is not an oxidation state: in a salt it's usually smaller, and in an alloy it also counts how the atoms share the space.", "Our own script averages the atoms' charges, and gives any maximum of the density on a bond between two like atoms of a non-metal or metalloid to those atoms.", "Electrons between the atoms, as in an electride, count as an atom's unless the density has a maximum there."], "structure": {"cell": {"a": 12.184}, "sites": [["Zr", "24e", 0.3039, 0, 0], ["Zn", "4a", 0, 0, 0], ["Zn", "24d", 0, 0.25, 0.25], ["Zn", "32f", 0.1216, 0.1216, 0.1216], ["Zn", "32f", 0.331, 0.331, 0.331], ["B", "4b", 0.5, 0.5, 0.5]], "relaxed_in": "r²SCAN", "starting_structure": "a guess, made by putting other elements into another crystal's structure, and relaxing or resizing it with learned potentials"}, "values": {"mean_charges_e": {"Zr": 1.48, "Zn": -0.3, "B": -2.11}, "charges_of_unlike_sites_e": {"Zn1": -0.08, "Zn2": -0.38, "Zn3": -0.17, "Zn4": -0.38}, "mean_basin_volumes_Å3": {"Zr": 15.1, "Zn": 15.0, "B": 16.1}}, "ground_state": {"method": "r²SCAN", "program": "our DFT code", "energy_above_hull_meV_per_atom": 0, "magnetic_order": "none"}, "run_times": {"this_property": ["Our DFT code, r²SCAN single point with Bader charges (30 atoms, 6×6×6 k-mesh): 31 s on 16 vCPUs (Intel Xeon)."]}}